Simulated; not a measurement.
{"film": "amorphous InGaZnO₄ of low density (4.75 g/cm³)", "defect": "one added O", "series": "Added O atoms in amorphous InGaZnO₄ of low density (4.75 g/cm³), from site to site", "method": "Plane-wave PAW DFT in our DFT code, at the one k-point (¼, ¼, ¼) and at the film's own fixed lattice. r²SCAN found the structures, with the middle of a smooth cutoff at 330 eV in the searches and then at 540 eV. HSE06, DD-PBE0 and HISS are single points at those structures, at 510 eV. DD-PBE0 has 1/ε∞ = 0.337 of exact exchange, by the film's calculated ε∞, and HISS is a double range-separated hybrid. An even number of electrons was relaxed without spin, and then tested for a lower magnetic state in r²SCAN, but in the hybrids only at a peroxide's saddles with a narrow gap. \"HSE06, relaxed\" is no single point, but has each structure converged again in HSE06. At each charge DFT relaxed starting structures about the site. Where a first round of those gave a form of the wanted sort, with an even number of electrons, a learned potential proposed more. The lowest form of that sort was taken, which needn't be the lowest in the cell. Where hops were searched, it then settled, step by step, into any lower minimum that it reaches with its charge kept, either over less than 0.2 eV or, if that minimum is no hop away, by a way no higher than its lowest hop. The film wasn't annealed about it. At −2 the added O is an oxide ion like the rest, and is taken to be the one that is left over when all O are matched to the perfect film's sites by the least movement. At 0 two O are bonded, as a peroxide. The first starts lay within about 3.5 Å of the chosen O, and were followed wherever they relaxed to. The charge −1, which has one hole within 4.2 Å of the added O, was searched from their forms. A single hole counts as trapped if two atoms have at least 0.45 of its spin in r²SCAN, by Hirshfeld's moments. r²SCAN tends to spread a hole, and to distort the film too little about it. It may find none where a hybrid would, and the hybrids' single points may bind one too weakly. That, or a missed form, would make the correlation energy U too low. So a hole was also relaxed in HSE06 directly, with the metals pushed back from one O near the defect, and the spin set there. It began from r²SCAN's lowest minimum, or from the form with no hole, and r²SCAN's starts may include its result. In \"HSE06, relaxed\", levels and comparisons between sites take the lower of the two forms, unless that hole went over 4.2 Å away. Where it's over 0.1 eV the lower, those comparisons leave out the other methods' values that involve this charge, as a film's means always do. They leave out those values in every method where HSE06's hole didn't stay at the defect, and r²SCAN's lies over 0.2 eV above one that spread or went elsewhere. A hop moves the defect by over 1.5 Å, or changes which anions are bonded to each other. It keeps its charge all the way, and in r²SCAN has a barrier back of at least 0.15 eV. Ways on which the charge leaves for a band weren't aimed at, and don't count. An oxide ion often moves by pushing on the next, so any O within 3 Å of it may make that move. But where the spare's own place moves no more than 1.5 Å, it's called a rearrangement, and isn't ranked among the ion's hops. A peroxide's paths were searched without spin, so a lower one on which its two holes part would be missed. A hop's barrier is r²SCAN's highest saddle over the start, with no zero-point energy or correction for images. Where it has several, those within 0.1 eV of that one were tested too, and some lower ones, as where its prefactor is large. So was every saddle at which a peroxide's bond is over 1.6 Å long, or shared with a third O, as the hybrids raise those. Its rate adds the waiting time over any of them that lengthens the wait by a quarter or more in some method. An untested one may still be the slowest. A rate is along that one way, and counts no time in any minimum but the start. A hop's end may fall further. A single hop may be undone, so these aren't the activation energies of diffusion. Climbing-image nudged elastic bands (NEBs) ran towards the likeliest neighbouring minima. A saddle was sought at each hump, and any that converged was relaxed down both sides, until saddles, or NEBs with no hump, joined the two ends, or a few rounds had run. The lowest hops found are given, with each sort of end in turn. Rates are from harmonic transition-state theory with quantum modes and no thermal expansion, times Skodje and Truhlar's tunnelling factor for a parabolic barrier. A prefactor is one saddle's rate divided by exp(−barrier/kT), so it includes the zero-point energy, which the barrier leaves out. Every method's rate has r²SCAN's prefactor, in which any other mode within 15 cm⁻¹ of zero counts as 15. The modes are the whole cell's, at the lower cutoff. Structures and charges are r²SCAN's. A way that was still unjoined after a few rounds of NEBs was dropped, unless those put it under every joined hop, in which case more were run. In, Ga and Zn count as bonded to O, F or N within 2.65, 2.35 and 2.5 Å, and to Cl within 0.35 more. Two anions are bonded within 2.1 Å, or 2.3 with Cl. A metal's count of O leaves out an added O₂. Its bond to O is broken or made if it passes that length by 0.15 Å on both sides.", "film's_making": "The film is modelled by 8 cubic, periodic and stoichiometric cells of 168 atoms, with no surface and no hydrogen of their own. A learned potential cooled each from a melt, at 10 K/ps from 1,900 to 700 K, in a swollen box that it then released, which left it less dense, with wider voids. r²SCAN relaxed the cells to zero pressure, though a cube keeps a shear stress of about 1 GPa, and aged them: it put a vacancy (neutral, and +2) or a proton at each O, or a hydride beside each metal atom, relaxed, undid that and relaxed again, and kept any form that was over 0.04 eV lower with no O–O or metal–metal bond. A wider search can still find lower ones. A sputtered or ALD film isn't made so, and its structure may differ.", "known_errors": "At 14 sites of seven such defects in two compositions, r²SCAN's search was repeated with about twice the starts and paths. Two, of F and Cl in an O's place, found lower starts and hadn't ended. Of the others' 14 lowest barriers, eight stayed within 0.05 eV, and six fell, by 3 to 23%, so a lower hop is often missed. Converged again in cells four times as large, in r²SCAN at the lower cutoff, 13 barriers moved by 0.06 eV (root mean square; 4% of their mean), and one of them by about 20%. Another, which moves 26 atoms, didn't converge there. At the same structures, 94 r²SCAN barriers, none of them O₂'s, differed in VASP by 0.05 eV (root mean square; 4% of their mean), and the oxide ion's by 9%. Against the RPA at the same structures, 131 barriers of F, Cl, N₂ and the oxide ion differed by 8% in r²SCAN, 4% in HSE06, 5% in DD-PBE0 and 14% in HISS (root mean squares, over their mean of 1.3 eV). But 31 of a peroxide were on average 5% under the RPA's in r²SCAN, and 28% over it in HSE06, 33% in DD-PBE0 and 55% in HISS. These defects' prefactors weren't tested, and nor was the harmonic approximation.", "lab_check": "We know of no measured barrier or rate that is surely this defect's, so these values are unchecked.", "cell": {"atoms": "In24 Ga24 Zn24 O96", "side_Å": 13.65, "film's_density_g/cm³": 4.75}, "site": "cell 3, site 133, an O that was chosen at random, apart from its cell's others", "charges": [{"charge": "−2", "start": {"it_is": "an oxide ion", "its_anions": [{"atom": "O", "its_metals_(and_how_many_O_each_has)": "Ga at 2.05 Å (5 O), Ga at 2.12 Å (5 O), Zn at 2.13 Å (4 O), In at 2.15 Å (6 O), In at 2.47 Å (6 O)", "Bader_charge_e": -1.34}]}, "other_charges'_lowest_forms,_with_electrons_at_the_conduction_edge": {"0": {"away_Å": 4.2, "over_this_start,_with_that_move_but_no_barrier_eV": {"r²SCAN": 2.41, "HSE06": 2.64, "DD-PBE0": 3.81, "HISS": 3.18, "HSE06, relaxed": 2.7}}, "−1": {"away_Å": 2.7, "over_this_start,_with_that_move_but_no_barrier_eV": {"r²SCAN": 1.42, "HSE06": 1.87, "DD-PBE0": 2.55, "HISS": 2.3, "HSE06, relaxed": 1.85}}}, "search": "64 relaxations at neighbouring places, 44 NEBs and 45 saddles, some of which may be the same", "hops": [{"hop": "the spare oxide ion moves on", "the_spare's_place_moves,_whichever_O_takes_it,_by_Å": 3.89, "saddles_on_the_way": 2, "film's_change": {"furthest_move": "O by 2.25 Å", "move_over_0.5_Å": "4 O", "bonds_broken": "3 In–O, 1 Ga–O and 1 Zn–O", "bonds_made": "1 In–O and 1 Ga–O"}, "saddle": {"its_unstable_mode_moves_most": "O", "moving_O's_metals": "Ga at 1.83 Å (5 O), Zn at 1.86 Å (4 O)", "atoms_within_3.5_Å_of_the_moving_O_xyz": "O 0.00 0.00 0.00; Ga -0.01 0.32 1.80; Zn -0.78 -1.39 -0.95; Ga 2.01 -1.57 0.65; O 1.68 -0.57 2.12; O 0.67 2.07 1.74; O -1.92 0.74 1.93; O 1.41 -2.27 -0.98; O -0.48 -0.69 -2.74; Ga 0.34 3.01 0.20; In -0.52 1.34 -2.75; O 0.56 2.70 -1.58; In -2.66 1.84 0.39; O -2.23 -2.55 -0.60", "imaginary_wavenumber_cm⁻¹": 145}, "end": {"it_is": "an oxide ion", "its_anions": [{"atom": "O", "its_metals_(and_how_many_O_each_has)": "Ga at 1.92 Å (5 O), Ga at 1.96 Å (5 O), In at 2.11 Å (5 O)", "Bader_charge_e": -1.32}]}, "end_over_the_start_eV": {"r²SCAN": 0.36, "HSE06": 0.39, "DD-PBE0": 0.43, "HISS": 0.44}, "barrier_eV": {"r²SCAN": 0.76, "HSE06": 0.83, "DD-PBE0": 0.89, "HISS": 0.9, "HSE06, relaxed": 0.83}, "barrier's_range_across_methods": {"eV": 0.13, "percent_of_their_mean": 16}, "zero-point_change_eV": -0.02, "rates": {"100 °C": {"prefactor_THz": 25.0, "log10_of_the_rate_per_second": {"r²SCAN": 3.1, "HSE06": 2.2, "DD-PBE0": 1.4, "HISS": 1.3, "HSE06, relaxed": 2.2}, "range_in_decades": 1.8}, "250 °C": {"prefactor_THz": 24.0, "log10_of_the_rate_per_second": {"r²SCAN": 6.0, "HSE06": 5.4, "DD-PBE0": 4.9, "HISS": 4.7, "HSE06, relaxed": 5.4}, "range_in_decades": 1.3}, "400 °C": {"prefactor_THz": 24.0, "log10_of_the_rate_per_second": {"r²SCAN": 7.7, "HSE06": 7.2, "DD-PBE0": 6.7, "HISS": 6.7, "HSE06, relaxed": 7.2}, "range_in_decades": 1.0}}, "notes": ["At the end, relaxing in HSE06 led to another structure, with a move of 0.9 Å, so that has no value."]}, {"hop": "the spare oxide ion moves on", "the_spare's_place_moves,_whichever_O_takes_it,_by_Å": 4.53, "saddles_on_the_way": 3, "film's_change": {"furthest_move": "O by 2.60 Å", "move_over_0.5_Å": "15 O, 5 Zn, 4 Ga and 3 In", "bonds_broken": "8 In–O, 4 Ga–O and 7 Zn–O", "bonds_made": "5 In–O, 4 Ga–O and 5 Zn–O"}, "saddle": {"its_unstable_mode_moves_most": "O", "moving_O's_metals": "Ga at 1.89 Å (5 O), In at 2.14 Å (6 O), In at 2.22 Å (6 O)", "atoms_within_3.5_Å_of_the_moving_O_xyz": "O 0.00 0.00 0.00; Ga -0.41 1.52 -1.05; In -0.50 -1.07 1.78; In 1.00 -1.40 -1.40; O 0.67 0.43 -2.38; O 0.94 -2.24 0.66; In 2.45 -0.36 1.09; O -1.16 2.42 0.47; O 1.15 0.29 2.48; In 0.00 2.07 2.20; O -1.38 0.57 2.91; O -1.66 1.53 -2.46; O 0.86 2.84 -1.54; O 3.14 -1.30 -0.71", "imaginary_wavenumber_cm⁻¹": 66}, "end": {"it_is": "an oxide ion", "its_anions": [{"atom": "O", "its_metals_(and_how_many_O_each_has)": "Ga at 2.06 Å (5 O), In at 2.10 Å (6 O), In at 2.28 Å (6 O), In at 2.32 Å (6 O)", "Bader_charge_e": -1.28}]}, "end_over_the_start_eV": {"r²SCAN": 0.34, "HSE06": 0.32, "DD-PBE0": 0.33, "HISS": 0.25, "HSE06, relaxed": 0.31}, "barrier_eV": {"r²SCAN": 1.76, "HSE06": 1.67, "DD-PBE0": 1.69, "HISS": 1.71, "HSE06, relaxed": 1.68}, "barrier's_range_across_methods": {"eV": 0.08, "percent_of_their_mean": 5}, "zero-point_change_eV": 0.03, "rates": {"100 °C": {"prefactor_THz": 2.1, "log10_of_the_rate_per_second": {"r²SCAN": -11.4, "HSE06": -10.3, "DD-PBE0": -10.5, "HISS": -10.7, "HSE06, relaxed": -10.3}, "range_in_decades": 1.1}, "250 °C": {"prefactor_THz": 2.6, "log10_of_the_rate_per_second": {"r²SCAN": -4.5, "HSE06": -3.7, "DD-PBE0": -3.9, "HISS": -4.0, "HSE06, relaxed": -3.7}, "range_in_decades": 0.8}, "400 °C": {"prefactor_THz": 2.8, "log10_of_the_rate_per_second": {"r²SCAN": -0.7, "HSE06": -0.1, "DD-PBE0": -0.2, "HISS": -0.3, "HSE06, relaxed": -0.1}, "range_in_decades": 0.6}}, "notes": ["Much of the cell rearranges on the way, so its barrier and prefactor may depend strongly on the cell's size."]}], "barriers_of_the_other_hops_that_were_found,_in_r²SCAN_at_the_lower_cutoff_eV": [1.87, 2.31, 2.47], "notes": ["While its hops were searched, it settled 0.44 eV under the first search's lowest form, in r²SCAN, and they start from there."]}, {"charge": "0", "start": {"it_is": "a peroxide ion", "bonds": ["O–O at 1.505 Å"], "its_anions": [{"atom": "O", "its_metals_(and_how_many_O_each_has)": "Ga at 1.90 Å (4 O), In at 2.28 Å (6 O)", "Bader_charge_e": -0.74}, {"atom": "O", "its_metals_(and_how_many_O_each_has)": "Zn at 2.15 Å (4 O), In at 2.25 Å (6 O), In at 2.26 Å (6 O)", "Bader_charge_e": -0.72}]}, "other_charges'_lowest_forms,_with_electrons_at_the_conduction_edge": {"−1": {"away_Å": 1.8, "over_this_start,_with_that_move_but_no_barrier_eV": {"r²SCAN": -0.99, "HSE06": -0.78, "DD-PBE0": -1.26, "HISS": -0.88, "HSE06, relaxed": -0.84}}, "−2": {"away_Å": 4.2, "over_this_start,_with_that_move_but_no_barrier_eV": {"r²SCAN": -2.41, "HSE06": -2.64, "DD-PBE0": -3.81, "HISS": -3.18, "HSE06, relaxed": -2.7}}}, "search": "36 relaxations at neighbouring places, 13 NEBs and 18 saddles, some of which may be the same", "hops": [{"hop": "the O–O bond passes to another pair of O", "saddles_on_the_way": 3, "film's_change": {"furthest_move": "O by 2.67 Å", "move_over_0.5_Å": "6 O, 1 In and 1 Zn", "bonds_broken": "4 In–O, 1 Ga–O and 2 Zn–O", "bonds_made": "5 In–O, 2 Ga–O and 1 Zn–O"}, "saddle": {"its_unstable_mode_moves_most": "O", "bonds": ["O–O at 1.899 Å", "O–O at 2.006 Å"], "its_anions": [{"atom": "O", "its_metals_(and_how_many_O_each_has)": "In at 2.11 Å (6 O), In at 2.17 Å (6 O), In at 2.63 Å (6 O)", "Bader_charge_e": -0.94}, {"atom": "O", "its_metals_(and_how_many_O_each_has)": "In at 2.14 Å (6 O), In at 2.18 Å (6 O), In at 2.44 Å (6 O)", "Bader_charge_e": -0.76}, {"atom": "O", "its_metals_(and_how_many_O_each_has)": "Ga at 1.83 Å (4 O), In at 2.06 Å (5 O)", "Bader_charge_e": -1.09}], "moving_O's_metals": "In at 2.14 Å (6 O), In at 2.18 Å (6 O), In at 2.44 Å (6 O)", "atoms_within_3.5_Å_of_the_moving_O_xyz": "O 0.00 0.00 0.00; O 0.69 0.16 1.76; O -0.78 -0.46 -1.79; In 2.00 -0.67 0.34; In -1.16 -1.55 1.02; In -0.68 1.82 1.47; Ga -1.16 1.33 -1.82; O 0.26 -2.61 -0.11; O -1.88 2.05 -0.29; O -1.95 0.16 2.05; In 0.51 -2.02 -2.15; O 0.90 3.00 0.55; O 0.30 2.41 -2.18; O 2.56 -1.69 -1.49; O 3.27 1.01 0.37", "imaginary_wavenumber_cm⁻¹": 202}, "end": {"it_is": "a peroxide ion", "bonds": ["O–O at 1.515 Å"], "its_anions": [{"atom": "O", "its_metals_(and_how_many_O_each_has)": "Ga at 2.12 Å (5 O), In at 2.26 Å (7 O)", "Bader_charge_e": -0.68}, {"atom": "O", "its_metals_(and_how_many_O_each_has)": "In at 2.04 Å (5 O), In at 2.37 Å (5 O), In at 2.46 Å (7 O)", "Bader_charge_e": -0.74}]}, "end_over_the_start_eV": {"r²SCAN": 0.41, "HSE06": 0.48, "DD-PBE0": 0.6, "HISS": 0.67, "HSE06, relaxed": 0.47}, "barrier_eV": {"r²SCAN": 1.21, "HSE06": 1.59, "DD-PBE0": 1.81, "HISS": 1.98, "HSE06, relaxed": 1.58}, "barrier's_range_across_methods": {"eV": 0.77, "percent_of_their_mean": 47}, "zero-point_change_eV": -0.05, "rates": {"100 °C": {"prefactor_THz": 120.0, "log10_of_the_rate_per_second": {"r²SCAN": -2.3, "HSE06": -7.3, "DD-PBE0": -10.4, "HISS": -12.6, "HSE06, relaxed": -7.3}, "range_in_decades": 10.4}, "250 °C": {"prefactor_THz": 100.0, "log10_of_the_rate_per_second": {"r²SCAN": 2.3, "HSE06": -1.3, "DD-PBE0": -3.4, "HISS": -5.0, "HSE06, relaxed": -1.2}, "range_in_decades": 7.4}, "400 °C": {"prefactor_THz": 95.0, "log10_of_the_rate_per_second": {"r²SCAN": 4.9, "HSE06": 2.1, "DD-PBE0": 0.4, "HISS": -0.8, "HSE06, relaxed": 2.1}, "range_in_decades": 5.7}}}], "barriers_of_the_other_hops_that_were_found,_in_r²SCAN_at_the_lower_cutoff_eV": [1.65, 1.79, 2.04], "notes": ["r²SCAN's search also met a minimum 0.30 eV under the start, with the defect 4.0 Å away and 6 of the atoms moved by over 0.5 Å.", "In r²SCAN, HSE06, DD-PBE0, HISS and relaxed HSE06, another charge's lowest form lies under the top of every hop that was found, so it may sooner change its charge in a film that has free electrons. Doing so in place may take more."]}], "note_on_the_runs": "A run of rough relaxations has up to four, with the time of all and the steps of the longest.", "run_times": ["rough r²SCAN relaxations of a search, in our DFT code, 27 runs (169 atoms): 211 to 3,052 s each on 4 vCPUs (AMD EPYC, Intel Xeon).", "rough r²SCAN bands, with their saddles and descents, in our DFT code, 57 runs (169 atoms): 206 to 7,157 s each on 4 vCPUs (AMD EPYC, Intel Xeon).", "r²SCAN saddle search and single point, in our DFT code, 3 runs (169 atoms): 360 to 1,062 s each on 8 vCPUs (AMD EPYC, Intel Xeon).", "single points in HSE06, DD-PBE0, HISS, with the search for lower states, in our DFT code, 6 runs (169 atoms): 41 to 60 s each on one H100.", "HSE06 saddle search and single point, in our DFT code, 3 runs (169 atoms): 33 to 39 s each on one H100.", "r²SCAN relaxation and single point, in our DFT code, 3 runs (169 atoms): 418 to 755 s each on 8 vCPUs (Intel Xeon).", "HSE06 relaxation and single point, in our DFT code, 3 runs (169 atoms): 25 to 30 s each on one H100.", "the whole cell's rough r²SCAN force constants, by finite differences, in our DFT code, 6 runs (169 atoms): 192 to 208 s each on one H100.", "single points in r²SCAN, HSE06, DD-PBE0, HISS, with the search for lower states, in our DFT code, 2 runs (169 atoms): 43 to 70 s each on one H100."]}